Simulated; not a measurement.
{"formula": "Ti2TaSe6", "space_group": "P-31m", "property": "orbital make-up of the electronic states", "method": {"name": "r²SCAN+rVV10, with Löwdin's projections of the states", "program": "our DFT code", "known_error": "In our tests on 61 crystals, our DFT code and VASP agreed within 0.05 eV on a centre and 1 point on a share nine times in ten, but another choice of orbitals often changes a share by 10 to 60% of itself, and typically moves a centre by 0.1 eV, or by 0.3 for an early metal's d and 0.7 for a metal's p."}, "notes": ["Our DFT code projects the states on free atoms' orbitals, made orthogonal by Löwdin's method, and our own script averages over energy, so counts and shares are approximate.", "A shell's centre is the mean energy of the middle 80% of its filled states, over all its element's atoms, and its marks are the means around their 10% and 90% points. Its count includes its share of the bonds, so a formally empty shell has one too.", "Energies are from the Fermi level, and states are counted down to −17 eV. A shell may have gaps between its marks, so its centre is a mean and needn't be a level. Weight in a distant band can pull a mark far out, and the centre too.", "Densities of states are of both spins, and are converged to about 5%, except beside narrow peaks and in dips. Those at the Fermi level are averaged over about 0.1 eV, so beside a steep edge they take in its tail.", "The rest of the states lies in shells that aren't named, such as most elements' outer s, or in no orbital, as between the atoms. Most metals' empty p shells aren't projected on, so their neighbours' counts and shares take in part of that weight.", "These states are calculated without spin–orbit coupling, which would split Se 4p and Ta 5d."], "caution": "The crystal's structure or ground state is in some doubt; see the notes after the results.", "structure": {"cell": {"a": 6.11, "c": 6.159}, "sites": [["Ti", "2c", "1/3", "2/3", 0], ["Ta", "1a", 0, 0, 0], ["Se", "6k", 0.3353, 0, 0.2532]], "relaxed_in": "r²SCAN+rVV10", "starting_structure": "a guess, made by putting other elements into another crystal's structure, and relaxing or resizing it with learned potentials"}, "values": {"filled_shells": {"Ti 3d": {"electrons_per_atom": 2.7, "centre_eV": -3.01, "lower_mark_eV": null, "upper_mark_eV": -0.7}, "Ta 5d": {"electrons_per_atom": 3.7, "centre_eV": null, "lower_mark_eV": null, "upper_mark_eV": -1.3}, "Se 4p": {"electrons_per_atom": 4.4, "centre_eV": -3.37, "lower_mark_eV": -5.3, "upper_mark_eV": -1.6}}, "states_at_the_fermi_level_per_eV_per_atom": 0.41, "mean_states_per_eV_per_atom_in_ranges_from_the_fermi_level": {"−1.5 to 0 eV": 0.25, "−0.3 to 0 eV": 0.34, "0 to 0.3 eV": 0.51, "0 to 1.5 eV": 0.79}, "shares_at_the_fermi_level_percent": {"Ti 3d": 53, "Ta 5d": 23, "Se 4p": 19, "the rest": 5}, "states_at_the_fermi_level_per_eV_per_atom_of_its_element": {"Ti 3d": 0.99, "Ta 5d": 0.85, "Se 4p": 0.11}}, "ground_state": {"method": "r²SCAN+rVV10", "program": "our DFT code", "energy_above_hull_meV_per_atom": 0, "magnetic_order": "none"}, "notes_on_the_results": {"notes": ["Part of Ta 5d lies far down, among the s bands, which pull its lower mark down to −9.6 eV, and can pull its centre too, which comes out at −3.87 eV, so neither is given as a value.", "Part of Ti 3d lies far down, among the s bands, which pull its lower mark down to −7.3 eV, so that isn't given as a value.", "Within 1.5 eV of the Fermi level the density of states, per eV and atom and averaged over about 0.1 eV, is highest (1.39) at the upper end of that range. Within 1.5 eV of the Fermi level it is lowest (0.10) at −0.50 eV.", "The remaining notes are on the crystal's structure and ground state.", "Learned potentials relaxed some other structures of this formula and put them higher, and DFT didn't calculate them, so one may still be lower."]}, "run_times": {"this_property": ["Our DFT code, r²SCAN+rVV10 single point with density of states (9 atoms, 294 k-points, 1,859-point k-mesh for the density of states): 23 s on 16 vCPUs (AMD EPYC)."]}}